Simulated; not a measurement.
{"formula": "LaNi4Ag", "space_group": "P-6m2", "property": "magnetocrystalline anisotropy and orbital moments", "method": {"name": "r²SCAN with spin–orbit coupling, in the projected form, by second variation, summed by tetrahedra, without the spins' canting", "program": "dft", "known_error": "On 20 ferromagnetic metals in our tests, given their measured structures and orders, it had the measured easy direction for 16 and the anisotropy constant within a factor of two for 10, but another order can reverse its sign. r²SCAN has no unique form for spins that can tilt. On 60 random magnets with small cells, in the DFT code but with smearing, older PAW data and coarser k-meshes, the spin–orbit part in its multicollinear form, which we trust less, differed from the projected form's by a median of 21%, and had the other sign for 6."}, "notes": ["The anisotropy is for 0 K, and includes the dipolar energy. We haven't tested the orbital moments against measurements.", "An element's sites are numbered as they come in the structure."], "caution": "The crystal's structure or ground state is in some doubt; see the notes after the results.", "values": {"anisotropy_constant_MJ_per_m3": -0.16, "anisotropy_energy_meV_per_magnetic_atom": -0.023, "easy_plane_at_right_angles_to": "c", "direction_is_clear_of_the_k_point_error": true, "spin_magnetisation_T": 0.14, "orbital_moments_μB": {"spins along c": {"La": -0.006, "Ni1": 0.02, "Ni2": 0.033}, "spins along a": {"La": -0.006, "Ni1": 0.029, "Ni2": 0.033}}}, "structure": {"cell": {"a": 5.138, "c": 4.048}, "sites": [["La", "1a", 0, 0, 0], ["Ni", "1c", "1/3", "2/3", 0], ["Ni", "3k", 0.4916, 0.5084, 0.5], ["Ag", "1e", "2/3", "1/3", 0]], "relaxed_in": "r²SCAN", "starting_structure": "a guess, made by putting other elements into another crystal's structure, and relaxing or resizing it with learned potentials"}, "ground_state": {"method": "r²SCAN", "program": "dft", "energy_above_hull_meV_per_atom": 117, "magnetic_order": "ferromagnetic"}, "notes_on_the_results": {"notes": ["Spin–orbit coupling is added to the collinear state by second variation. In r²SCAN the spin moments within atomic spheres are La −0.07, Ni1 0.36, Ni2 0.37 μB.", "The spins lie in the plane at right angles to c. Along c they cost 0.0231 meV per magnetic atom more, so K = −0.160 MJ/m³, to within about 0.066 from the k-points and how they are summed.", "In meV per magnetic atom, the energy along a less that along c is made of −0.0180 from spin–orbit coupling in second variation with smearing, −0.0054 from removing the smearing and +0.0003 from the dipolar fields between the atoms (without a sample's shape). Half the change in each element's spin–orbit energy is La −0.0015, Ni −0.0209, Ag +0.0058. That splits what two elements cause together equally between them, and would add up to the first part if second order were exact.", "Orbital moments are means over a site's atoms, projected on orthogonalised (Löwdin) atomic orbitals, in second variation, and positive where parallel to the atom's spin.", "The anisotropy field 2|K|/M would be 2.84 T, but no field, magnetic hardness or energy product is given as a value where μ₀M is under 0.2 T.", "The dipolar part is summed over the spin density of the run without spin–orbit coupling. It leaves out each atom's field on itself, taking an atom to be all the points that lie nearest to it. With touching spheres as the atoms, it would be +0.0004 meV per magnetic atom, in place of +0.0003.", "In its projected form, r²SCAN sees the spin density only along the direction that is being tested, so a tilt of the spins away from that direction has no exchange field. Symmetry lets the spins cant when they lie along some of these directions. The projected form leaves out the energy of that canting, which can exceed the whole anisotropy, and reverse its sign.", "The finest k-mesh has 4,608 points. The directions' energies are summed on it by tetrahedra, which have no smearing but converge more slowly with the k-mesh. The density, the spin and orbital moments and the elements' shares have a Gaussian smearing of 0.1 eV. The PAW data and the cutoff, of 528 eV, are the defaults of the DFT code.", "The remaining notes are on the crystal's structure and ground state.", "DFT often gives a metal weak moments that the real one lacks, so this one's may not be real."]}, "run_times": {"this_property": ["r²SCAN single point (6 atoms, 576 k-points, spin-polarised): 35 s on 4 vCPUs (Intel Xeon).", "NumPy and SciPy, dipolar sum over the spin density: 5 s on 4 vCPUs (Intel Xeon).", "r²SCAN single point with force-theorem magnetic anisotropy, continued from the converged state (6 atoms, 576 k-points, 4,608-point k-mesh for the non-self-consistent bands, spin-polarised): 12 min on 4 vCPUs (Intel Xeon).", "Together these used 52 vCPU-minutes."]}}